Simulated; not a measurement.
{"material": "P-3m1 BaMg₂As₂(10-11) on P3m1 CuScS₂(11-20)", "family": "junctions of semiconductors and insulators", "design": {"substrate": "CuScS2", "film": "BaMg2As2", "fit": 1}, "method": "One abrupt interface between two stoichiometric slabs in vacuum, at 0 K, with the film strained to the substrate. Indices are on the axes of each space group's standard setting. Each crystal was relaxed beforehand in r²SCAN+rVV10 in VASP. The learned potential PET-MAD ranked its faces and endings, and with D3 chose the arrangement, and but for magnetic metals and some other magnets set the film's thinning and inner displacements and each slab's far face, which DFT holds as they are. r²SCAN+rVV10 in our DFT code (PAW, 480 eV, dipole correction) relaxed up to 6 Å on each side of the interface, and the same atoms of each slab alone, for up to three pairs of endings. The values are those of the pair with the highest work of separation less the cost of its two cuts, which is the potential's less what the bare slabs gain in DFT. Band edges are those of the unstrained bulk crystals in HSE06, plus any spin–orbit shift from r²SCAN in VASP, lined up by the atoms' potentials in each slab's middle, and followed to the interface along any field there.", "check_against_measurements": {"summary": "The valence offsets were compared with published measurements on 103 pairs, whatever face was measured, and the conduction offsets on 40, many of them derived from measured gaps. They were 0.91 and 0.93 eV off (root mean square). Half of the valence offsets were within 0.38 eV, but 19 missed by over 1 eV, and the worst by 3.9 eV. Sorted afterwards, those with a face that is said to be made neutral by a partly filled plane, or with a warning of a field, did no better than predicting no change, and those with a gap of over 6 eV were about 1.2 eV off. The work and the dipole are unchecked. About a fifth of the library was added after this comparison: most of its magnets, ordered alloys and semimetals, every crystal of over 24 atoms, and those with Pr, Nd or a noble gas.", "properties": {"valence offset": {"bar": "missed, with a mean error in a change of 0.92 eV, against a bar of 0.35 and 1.76 for predicting no change", "least_change_taken_as_resolved": "0.95 eV"}, "conduction offset": {"bar": "missed, with a mean error in a change of 0.70 eV, against a bar of 0.35 and 1.42 for predicting no change", "least_change_taken_as_resolved": "0.95 eV"}}}, "warnings": ["Nothing tests how far the two crystals would react in time, or whether this interface could be grown. Other faces, endings or oxygen contents can give very different values."], "substrate": {"formula": "CuScS2", "space_group": "P3m1", "lattice_lengths_A": [3.725, 3.725, 5.982], "face": "(11-20)", "cells_in_the_ending": 1, "outer_planes_before_relaxing": "CuScS₂, CuScS₂ at 1.9 Å", "on_the_relaxed_bare_face": "each element's outermost atom lies at a depth of 0.0 Å for S, 0.4 Å for Sc and 0.6 Å for Cu", "hse06_gap_eV": 1.85, "r2scan_rvv10_gap_without_spin_orbit_coupling_eV": 1.05, "spin_orbit_coupling_included": true, "bare_ionisation_energy_eV": 5.45, "bare_electron_affinity_eV": 3.61}, "film": {"formula": "BaMg2As2", "space_group": "P-3m1", "lattice_lengths_A": [4.468, 4.468, 7.729], "face": "(10-11)", "cells_in_the_ending": 1, "outer_planes_before_relaxing": "Mg, BaAs at 0.9 Å, As at 1.2 Å, Mg at 2.0 Å", "on_the_relaxed_bare_face": "each element's outermost atom lies at a depth of 0.0 Å for Mg, 0.4 Å for As and 0.5 Å for Ba", "note": "The lattice lengths are the unstrained crystal's, and the bare levels the strained film's.", "hse06_gap_eV": 1.57, "r2scan_rvv10_gap_without_spin_orbit_coupling_eV": 1.4, "spin_orbit_coupling_included": true, "bare_ionisation_energy_eV": 3.91, "bare_electron_affinity_eV": 2.33}, "fit": "3 cells of BaMg₂As₂(10-11) on 3 of CuScS₂(11-20), with [11-2-3] along [1-101], in 115.8 Å² and 249 atoms; the film is strained by +1.5% and −1.5% in the plane and +0.2% along its normal", "values": {"valence_offset_eV": 0.35, "conduction_offset_eV": 0.08, "work_of_separation_J_per_m2": 0.86, "shortest_distance_across_A": 2.38, "interface_dipole_eV": -1.19, "alignment": "between types I and II, as the two conduction edges are nearly level"}, "standard_errors": {}, "definitions": {"valence_offset_eV": "The film's valence edge less the substrate's.", "conduction_offset_eV": "The film's conduction edge less the substrate's.", "work_of_separation_J_per_m2": "The energy to part the interface into two relaxed slabs, with the film still strained.", "shortest_distance_across_A": "The shortest distance between an atom of the substrate and one of the film.", "interface_dipole_eV": "How far joining raises the film's levels against the substrate's, from where a common vacuum level puts them."}, "search": ["the learned potential PET-MAD, with D3's dispersion, relaxed 32 placings, and has a work of separation of 0.92 J/m² for this one", "CuScS₂ ends, before relaxing and in one cell of its face, in CuScS₂, CuScS₂ at 1.9 Å", "BaMg₂As₂ ends, before relaxing and in one cell of its face, in Mg, BaAs at 0.9 Å, As at 1.2 Å, Mg at 2.0 Å"], "other_endings": [], "bonding": "shortest distance across 2.38 Å (As–Cu, the film's atom first); contacts within 1.17 times their covalent radii and 0.7 Å of both atoms' shortest: As–Cu 1.7 per nm² at 2.38–2.51 Å, Mg–S 3.5 per nm² at 2.41–2.76 Å, Mg–Cu 0.9 per nm² at 2.72 Å, As–Sc 1.7 per nm² at 2.84–2.95 Å, Ba–S 3.5 per nm² at 3.10–3.25 Å, Mg–Sc 1.7 per nm² at 3.27–3.30 Å, Ba–Sc 0.9 per nm² at 3.83 Å", "structure": {"cell_A": [[5.982, 6.451, 0.0], [-11.965, 6.451, 0.0], [0.0, 0.0, 60.48]], "symbols": "Cu Sc S S Cu Sc S S Cu Sc S S Cu Sc S S Cu Sc S S Cu Sc S S Cu Sc S S Cu Sc S S Cu Sc S S Cu Sc S S Cu Sc S S Cu Sc S S Cu Sc S S Cu Sc S S Cu Sc S S Cu Sc S S Cu Sc S S Cu Sc S S Cu Sc S S Cu Sc S S Cu Sc S S Cu Sc S S Cu Sc S S Cu Sc S S Cu Sc S S Cu Sc S S Cu Sc S S Cu Sc S S Cu Sc S S Cu Sc S S Cu Sc S S Cu Sc S S Cu Sc S S Cu Sc S S Cu Sc S S Cu Sc S S Mg As Ba As Mg Mg As Ba As Mg Mg As Ba As Mg Mg As Ba As Mg Mg As Ba As Mg Mg As Ba As Mg Mg As Ba As Mg Mg As Ba As Mg Mg As Ba As Mg Mg As Ba As Mg Mg As Ba As Mg Mg As Ba As Mg Mg As Ba As Mg Mg As Ba As Mg Mg As Ba As Mg Mg As Ba As Mg Mg As Ba As Mg Mg As Ba As Mg Mg As Ba As Mg Mg As Ba As Mg Mg As Ba As Mg", "substrate_atoms": 144, "positions_from_the_learned_potential_A": [[-5.75, 3.69, 8.48], [-2.44, 7.5, 8.27], [-3.74, 9.51, 7.82], [-7.01, 5.47, 7.9], [-0.11, 6.39, 9.77], [-2.48, 10.71, 9.65], [-3.84, 6.4, 9.91], [-0.86, 8.62, 9.82], [-6.02, 3.25, 11.71], [-2.45, 7.52, 11.75], [-3.77, 9.68, 11.67], [-6.91, 5.38, 11.7], [-0.07, 6.45, 13.55], [-2.45, 10.75, 13.55], [-3.8, 6.45, 13.55], [-0.9, 8.6, 13.55], [-0.07, 9.68, 15.41], [-2.45, 7.53, 15.41], [-3.8, 9.68, 15.41], [-6.88, 5.38, 15.41], [-0.07, 6.45, 17.27], [-2.45, 10.75, 17.27], [-3.8, 6.45, 17.27], [-0.9, 8.6, 17.27], [-0.07, 9.68, 19.13], [-2.45, 7.53, 19.13], [-3.8, 9.68, 19.13], [-6.88, 5.38, 19.13], [-0.07, 6.45, 21.0], [-2.45, 10.75, 21.0], [-3.8, 6.45, 21.0], [-0.9, 8.6, 21.0], [-0.07, 9.68, 22.86], [-2.45, 7.53, 22.86], [-3.8, 9.68, 22.86], [-6.88, 5.38, 22.86], [-0.07, 6.42, 24.77], [-2.46, 10.74, 24.68], [-3.79, 6.45, 24.69], [-0.91, 8.58, 24.7], [-0.11, 9.61, 26.6], [-2.44, 7.52, 26.59], [-3.78, 9.69, 26.6], [-6.86, 5.37, 26.56], [0.3, 6.84, 29.28], [-2.28, 10.74, 28.26], [-3.98, 6.38, 28.19], [-0.95, 8.58, 28.44], [-5.75, 10.14, 8.48], [-8.43, 7.5, 8.27], [2.24, 3.06, 7.82], [4.95, 5.47, 7.9], [-6.09, 6.39, 9.77], [3.5, 4.26, 9.65], [-9.82, 6.4, 9.91], [-6.84, 8.62, 9.82], [-6.02, 9.7, 11.71], [-8.43, 7.52, 11.75], [2.21, 3.23, 11.67], [-6.91, 11.83, 11.7], [-6.05, 6.45, 13.55], [3.53, 4.3, 13.55], [-9.78, 6.45, 13.55], [-6.88, 8.6, 13.55], [-6.05, 9.68, 15.41], [-8.44, 7.53, 15.41], [2.18, 3.23, 15.41], [-6.88, 11.83, 15.41], [-6.05, 6.45, 17.27], [3.53, 4.3, 17.27], [-9.78, 6.45, 17.27], [-6.88, 8.6, 17.27], [-6.05, 9.68, 19.13], [-8.44, 7.53, 19.13], [2.18, 3.23, 19.13], [-6.88, 11.83, 19.13], [-6.05, 6.45, 21.0], [3.53, 4.3, 21.0], [-9.78, 6.45, 21.0], [-6.88, 8.6, 21.0], [-6.05, 9.68, 22.86], [-8.44, 7.53, 22.86], [2.18, 3.23, 22.86], [-6.88, 11.83, 22.86], [-6.03, 6.47, 24.7], [3.52, 4.31, 24.69], [-9.77, 6.45, 24.71], [-6.89, 8.61, 24.71], [-6.02, 9.69, 26.55], [-8.43, 7.55, 26.59], [2.21, 3.25, 26.65], [-6.82, 11.86, 26.6], [-6.25, 6.38, 28.59], [3.74, 4.3, 28.37], [-9.75, 6.36, 28.47], [-6.91, 8.59, 28.35], [0.23, 3.69, 8.48], [3.54, 7.5, 8.27], [-3.74, 3.06, 7.82], [-1.03, 5.47, 7.9], [5.87, 6.39, 9.77], [-2.48, 4.26, 9.65], [2.14, 6.4, 9.91], [-0.86, 2.17, 9.82], [-0.04, 3.25, 11.71], [3.54, 7.52, 11.75], [-3.77, 3.23, 11.67], [-0.93, 5.38, 11.7], [5.91, 6.45, 13.55], [-2.45, 4.3, 13.55], [2.18, 6.45, 13.55], [-0.9, 2.15, 13.55], [-0.07, 3.23, 15.41], [3.53, 7.53, 15.41], [-3.8, 3.23, 15.41], [-0.9, 5.38, 15.41], [5.91, 6.45, 17.27], [-2.45, 4.3, 17.27], [2.18, 6.45, 17.27], [-0.9, 2.15, 17.27], [-0.07, 3.23, 19.13], [3.53, 7.53, 19.13], [-3.8, 3.23, 19.13], [-0.9, 5.38, 19.13], [5.91, 6.45, 21.0], [-2.45, 4.3, 21.0], [2.18, 6.45, 21.0], [-0.9, 2.15, 21.0], [-0.07, 3.23, 22.86], [3.53, 7.53, 22.86], [-3.8, 3.23, 22.86], [-0.9, 5.38, 22.86], [-0.05, 0.03, 24.7], [-2.44, 4.31, 24.69], [2.18, 6.44, 24.72], [-0.91, 2.16, 24.72], [-0.05, 3.25, 26.59], [3.51, 7.52, 26.63], [-3.86, 3.16, 26.48], [-0.97, 5.38, 26.65], [0.19, 0.52, 27.86], [-2.66, 4.31, 28.26], [2.31, 6.3, 28.44], [-1.02, 2.31, 28.45], [-0.84, 3.56, 52.66], [-2.24, 5.74, 52.29], [0.91, 6.86, 52.16], [-1.97, 1.42, 51.8], [-3.39, 3.57, 50.96], [-2.04, 6.14, 49.61], [0.56, 6.19, 48.86], [-0.3, 9.41, 48.58], [-3.15, 4.04, 48.35], [-0.56, 4.09, 47.6], [0.77, 6.58, 46.14], [-0.63, 8.78, 45.34], [-3.48, 3.4, 45.14], [-0.35, 4.47, 44.93], [-1.75, 6.67, 44.14], [-0.43, 9.17, 42.67], [-3.82, 2.76, 41.88], [-0.69, 3.83, 41.67], [-1.55, 7.05, 41.46], [1.04, 7.1, 40.67], [-3.62, 3.15, 39.2], [-1.02, 3.2, 38.41], [-1.88, 6.42, 38.21], [1.25, 7.49, 38.0], [3.84, 7.54, 37.21], [-0.82, 3.58, 35.74], [-2.23, 5.77, 34.99], [0.92, 6.85, 34.75], [-1.95, 1.46, 34.53], [-3.31, 3.65, 33.76], [-2.01, 6.25, 32.37], [0.5, 6.16, 31.56], [3.7, 7.29, 31.06], [-3.06, 4.08, 31.05], [-0.42, 3.88, 30.59], [-4.83, 5.71, 52.66], [-6.23, 7.89, 52.29], [-3.08, 9.01, 52.16], [-5.96, 3.57, 51.8], [-7.38, 5.72, 50.96], [-6.02, 8.29, 49.61], [-3.43, 8.34, 48.86], [-4.29, 11.56, 48.58], [-7.13, 6.19, 48.35], [-4.55, 6.24, 47.6], [-3.22, 8.73, 46.14], [-4.62, 10.93, 45.34], [-7.47, 5.55, 45.14], [-4.34, 6.62, 44.93], [-5.74, 8.82, 44.14], [-4.42, 11.32, 42.67], [-7.81, 4.91, 41.88], [-4.68, 5.98, 41.67], [-5.54, 9.2, 41.46], [-2.95, 9.25, 40.67], [-7.61, 5.3, 39.2], [-5.01, 5.35, 38.41], [-5.87, 8.57, 38.21], [-2.74, 9.64, 38.0], [-0.15, 9.69, 37.21], [-4.81, 5.73, 35.74], [-6.26, 7.91, 34.88], [-3.1, 9.0, 34.77], [-5.91, 3.61, 34.53], [-7.32, 5.76, 33.72], [-6.06, 8.36, 32.19], [-3.44, 8.49, 31.6], [-0.23, 9.38, 31.31], [-7.08, 6.01, 30.93], [-4.39, 6.33, 30.55], [-8.82, 7.86, 52.66], [1.75, 3.59, 52.29], [-7.06, 11.16, 52.16], [-9.95, 5.72, 51.8], [0.59, 1.42, 50.96], [1.95, 3.99, 49.61], [-7.42, 10.49, 48.86], [3.69, 7.26, 48.58], [0.84, 1.89, 48.35], [-8.53, 8.39, 47.6], [-7.21, 10.88, 46.14], [3.36, 6.63, 45.34], [0.51, 1.25, 45.14], [-8.33, 8.77, 44.93], [2.24, 4.52, 44.14], [3.56, 7.02, 42.67], [0.17, 0.61, 41.88], [-8.66, 8.13, 41.67], [2.44, 4.9, 41.46], [-6.94, 11.4, 40.67], [0.37, 1.0, 39.2], [-9.0, 7.5, 38.41], [2.11, 4.27, 38.21], [-6.73, 11.79, 38.0], [-4.14, 11.84, 37.21], [-8.8, 7.88, 35.74], [1.79, 3.66, 35.02], [-7.08, 11.16, 34.7], [-9.91, 5.75, 34.54], [0.66, 1.51, 33.87], [2.03, 3.96, 32.36], [-7.56, 10.5, 31.24], [-4.43, 11.58, 31.29], [0.93, 1.83, 31.34], [-8.64, 8.06, 30.23]], "relaxed_positions_A": [[-5.75, 3.69, 8.48], [-2.44, 7.5, 8.27], [-3.74, 9.51, 7.82], [-7.01, 5.47, 7.9], [-0.11, 6.39, 9.77], [-2.48, 10.71, 9.65], [-3.84, 6.4, 9.91], [-0.86, 8.62, 9.82], [-6.02, 3.25, 11.71], [-2.45, 7.52, 11.75], [-3.77, 9.68, 11.67], [-6.91, 5.38, 11.7], [-0.07, 6.45, 13.55], [-2.45, 10.75, 13.55], [-3.8, 6.45, 13.55], [-0.9, 8.6, 13.55], [-0.07, 9.68, 15.41], [-2.45, 7.53, 15.41], [-3.8, 9.68, 15.41], [-6.88, 5.38, 15.41], [-0.07, 6.45, 17.27], [-2.45, 10.75, 17.27], [-3.8, 6.45, 17.27], [-0.9, 8.6, 17.27], [-0.07, 9.68, 19.13], [-2.45, 7.53, 19.13], [-3.8, 9.68, 19.13], [-6.88, 5.38, 19.13], [-0.07, 6.45, 21.0], [-2.45, 10.75, 21.0], [-3.8, 6.45, 21.0], [-0.9, 8.6, 21.0], [-0.07, 9.68, 22.86], [-2.45, 7.53, 22.86], [-3.8, 9.68, 22.86], [-6.88, 5.38, 22.86], [-0.08, 6.42, 24.78], [-2.45, 10.74, 24.69], [-3.8, 6.45, 24.68], [-0.91, 8.59, 24.69], [-0.12, 9.62, 26.61], [-2.44, 7.51, 26.59], [-3.78, 9.69, 26.59], [-6.86, 5.37, 26.57], [0.3, 6.83, 29.31], [-2.29, 10.72, 28.26], [-3.99, 6.37, 28.17], [-0.95, 8.56, 28.43], [-5.75, 10.14, 8.48], [-8.43, 7.5, 8.27], [2.24, 3.06, 7.82], [4.95, 5.47, 7.9], [-6.09, 6.39, 9.77], [3.5, 4.26, 9.65], [-9.82, 6.4, 9.91], [-6.84, 8.62, 9.82], [-6.02, 9.7, 11.71], [-8.43, 7.52, 11.75], [2.21, 3.23, 11.67], [-6.91, 11.83, 11.7], [-6.05, 6.45, 13.55], [3.53, 4.3, 13.55], [-9.78, 6.45, 13.55], [-6.88, 8.6, 13.55], [-6.05, 9.68, 15.41], [-8.44, 7.53, 15.41], [2.18, 3.23, 15.41], [-6.88, 11.83, 15.41], [-6.05, 6.45, 17.27], [3.53, 4.3, 17.27], [-9.78, 6.45, 17.27], [-6.88, 8.6, 17.27], [-6.05, 9.68, 19.13], [-8.44, 7.53, 19.13], [2.18, 3.23, 19.13], [-6.88, 11.83, 19.13], [-6.05, 6.45, 21.0], [3.53, 4.3, 21.0], [-9.78, 6.45, 21.0], [-6.88, 8.6, 21.0], [-6.05, 9.68, 22.86], [-8.44, 7.53, 22.86], [2.18, 3.23, 22.86], [-6.88, 11.83, 22.86], [-6.05, 6.46, 24.71], [3.52, 4.3, 24.7], [-9.77, 6.44, 24.7], [-6.89, 8.6, 24.7], [-6.03, 9.71, 26.55], [-8.43, 7.54, 26.6], [2.21, 3.24, 26.65], [-6.82, 11.86, 26.59], [-6.25, 6.4, 28.58], [3.74, 4.31, 28.37], [-9.74, 6.36, 28.47], [-6.91, 8.6, 28.33], [0.23, 3.69, 8.48], [3.54, 7.5, 8.27], [-3.74, 3.06, 7.82], [-1.03, 5.47, 7.9], [5.87, 6.39, 9.77], [-2.48, 4.26, 9.65], [2.14, 6.4, 9.91], [-0.86, 2.17, 9.82], [-0.04, 3.25, 11.71], [3.54, 7.52, 11.75], [-3.77, 3.23, 11.67], [-0.93, 5.38, 11.7], [5.91, 6.45, 13.55], [-2.45, 4.3, 13.55], [2.18, 6.45, 13.55], [-0.9, 2.15, 13.55], [-0.07, 3.23, 15.41], [3.53, 7.53, 15.41], [-3.8, 3.23, 15.41], [-0.9, 5.38, 15.41], [5.91, 6.45, 17.27], [-2.45, 4.3, 17.27], [2.18, 6.45, 17.27], [-0.9, 2.15, 17.27], [-0.07, 3.23, 19.13], [3.53, 7.53, 19.13], [-3.8, 3.23, 19.13], [-0.9, 5.38, 19.13], [5.91, 6.45, 21.0], [-2.45, 4.3, 21.0], [2.18, 6.45, 21.0], [-0.9, 2.15, 21.0], [-0.07, 3.23, 22.86], [3.53, 7.53, 22.86], [-3.8, 3.23, 22.86], [-0.9, 5.38, 22.86], [-0.05, 0.03, 24.69], [-2.43, 4.31, 24.69], [2.18, 6.44, 24.71], [-0.9, 2.16, 24.71], [-0.05, 3.25, 26.59], [3.51, 7.51, 26.64], [-3.87, 3.16, 26.48], [-0.96, 5.38, 26.64], [0.19, 0.53, 27.86], [-2.64, 4.31, 28.25], [2.3, 6.3, 28.43], [-1.03, 2.3, 28.44], [-0.84, 3.56, 52.68], [-2.24, 5.74, 52.31], [0.91, 6.86, 52.18], [-1.98, 1.42, 51.82], [-3.4, 3.57, 50.98], [-2.04, 6.14, 49.63], [0.56, 6.19, 48.88], [-0.31, 9.41, 48.6], [-3.15, 4.04, 48.37], [-0.56, 4.08, 47.62], [0.76, 6.58, 46.16], [-0.63, 8.78, 45.36], [-3.49, 3.4, 45.16], [-0.36, 4.47, 44.95], [-1.76, 6.67, 44.16], [-0.43, 9.16, 42.69], [-3.82, 2.76, 41.9], [-0.69, 3.83, 41.69], [-1.55, 7.05, 41.48], [1.04, 7.1, 40.69], [-3.62, 3.15, 39.22], [-1.03, 3.19, 38.43], [-1.89, 6.41, 38.22], [1.24, 7.48, 38.02], [3.83, 7.53, 37.23], [-0.83, 3.58, 35.76], [-2.24, 5.77, 35.0], [0.92, 6.85, 34.77], [-1.95, 1.46, 34.54], [-3.31, 3.65, 33.77], [-2.02, 6.26, 32.38], [0.5, 6.17, 31.59], [3.68, 7.29, 31.06], [-3.06, 4.09, 31.05], [-0.42, 3.91, 30.61], [-4.83, 5.71, 52.68], [-6.23, 7.89, 52.31], [-3.08, 9.01, 52.18], [-5.97, 3.57, 51.82], [-7.39, 5.72, 50.98], [-6.03, 8.29, 49.63], [-3.43, 8.34, 48.88], [-4.29, 11.56, 48.6], [-7.14, 6.19, 48.37], [-4.55, 6.23, 47.62], [-3.23, 8.73, 46.16], [-4.62, 10.93, 45.36], [-7.47, 5.55, 45.16], [-4.35, 6.62, 44.95], [-5.75, 8.82, 44.16], [-4.42, 11.32, 42.69], [-7.81, 4.91, 41.9], [-4.68, 5.98, 41.69], [-5.54, 9.2, 41.48], [-2.95, 9.25, 40.69], [-7.61, 5.3, 39.22], [-5.02, 5.34, 38.43], [-5.88, 8.57, 38.22], [-2.75, 9.64, 38.02], [-0.16, 9.68, 37.23], [-4.82, 5.73, 35.76], [-6.26, 7.92, 34.89], [-3.1, 9.0, 34.79], [-5.91, 3.61, 34.54], [-7.32, 5.76, 33.74], [-6.06, 8.36, 32.2], [-3.43, 8.5, 31.59], [-0.24, 9.39, 31.33], [-7.07, 6.01, 30.93], [-4.38, 6.34, 30.55], [-8.82, 7.86, 52.68], [1.74, 3.59, 52.31], [-7.07, 11.16, 52.18], [-9.95, 5.72, 51.82], [0.59, 1.42, 50.98], [1.95, 3.99, 49.63], [-7.42, 10.49, 48.88], [3.68, 7.26, 48.6], [0.84, 1.89, 48.37], [-8.54, 8.38, 47.62], [-7.21, 10.88, 46.16], [3.35, 6.63, 45.36], [0.5, 1.25, 45.16], [-8.33, 8.77, 44.95], [2.23, 4.52, 44.16], [3.56, 7.01, 42.69], [0.17, 0.61, 41.9], [-8.67, 8.13, 41.69], [2.44, 4.9, 41.48], [-6.94, 11.4, 40.69], [0.37, 1.0, 39.22], [-9.01, 7.49, 38.43], [2.1, 4.26, 38.22], [-6.74, 11.79, 38.02], [-4.15, 11.83, 37.23], [-8.81, 7.88, 35.76], [1.79, 3.66, 35.04], [-7.08, 11.16, 34.72], [-9.91, 5.75, 34.55], [0.65, 1.51, 33.87], [2.02, 3.97, 32.38], [-7.56, 10.5, 31.24], [-4.43, 11.6, 31.31], [0.92, 1.84, 31.33], [-8.64, 8.07, 30.24]], "largest_force_eV_per_A": 0.037}, "run_times": ["structure search with the learned potential PET-MAD and D3 (249 atoms): 468 s on 16 vCPUs (AMD EPYC).", "r²SCAN+rVV10 potentials and edges of a bulk crystal in our DFT code, 2 runs (4 to 5 atoms): 4 to 6 s each on 16 vCPUs (AMD EPYC).", "HSE06 band edges of a bulk crystal in our DFT code, 2 runs (4 to 5 atoms): 6 to 11 s each on 16 vCPUs (AMD EPYC, Intel Xeon).", "r²SCAN+rVV10 relaxation of a slab in our DFT code, 3 runs (105 to 249 atoms): 195 to 871 s each on 16 vCPUs (AMD EPYC).", "r²SCAN+rVV10 single point of a slab in our DFT code (249 atoms): 570 s on 60 vCPUs (Intel Xeon).", "r²SCAN+rVV10 single point of a slab in our DFT code, 2 runs (105 to 144 atoms): 131 to 141 s each on 16 vCPUs (AMD EPYC)."]}